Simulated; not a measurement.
{"formula": "Ag4InP10", "space_group": "R3m", "property": "plasma frequency and Fermi velocity", "method": {"name": "r²SCAN", "program": "The DFT code and BoltzTraP2 26.3.1", "known_error": "In our tests on 28 metals, its plasma frequencies missed the measured ones by 13% in the median and were mostly too high, most of all in the magnets Fe and FeSn, at 1.7 and 2.6 times the measured."}, "notes": ["BoltzTraP2 interpolated the bands from 515 irreducible k-points. The sums over the Fermi surface are at 300 K, without spin–orbit coupling. The plasma frequency is Drude's, unscreened. All electrons are taken to have one mean free path λ, which isn't calculated. Correlations that make electrons heavier are left out."], "values": {"plasma_frequency_eV": 2.29, "rms_fermi_velocity_1e5_m_per_s": 3.44, "resistivity_times_mean_free_path_1e-16_ohm_m2": 33.6, "lowest_plasma_frequency_eV": 1.55, "highest_plasma_frequency_eV": 2.58, "resistivity_times_mean_free_path_along_best_axis_1e-16_ohm_m2": 26.8, "resistivity_times_mean_free_path_along_worst_axis_1e-16_ohm_m2": 68.5}, "structure": {"cell": {"a": 7.476, "c": 18.767}, "sites": [["Ag", "3a", 0, 0, 0], ["Ag", "9b", 0.1321, 0.8679, 0.4629], ["In", "3a", 0, 0, 0.5875], ["P", "3a", 0, 0, 0.1305], ["P", "9b", 0.1559, 0.8441, 0.3283], ["P", "9b", 0.1736, 0.8264, 0.8347], ["P", "9b", 0.1756, 0.8244, 0.9513]], "relaxed_in": "r²SCAN", "starting_structure": "a guess, made by putting other elements into another crystal's structure, and relaxing or resizing it with learned potentials"}, "ground_state": {"method": "r²SCAN", "program": "dft", "energy_above_hull_meV_per_atom": 21, "magnetic_order": "none"}, "notes_on_the_results": {"notes": ["The plasma frequency is 2.58 eV in the ab plane and 1.55 along c, with a root mean square of 2.29. On their own k-mesh, these sums have 0.34 states per eV and atom at the Fermi level.", "The resistivity times λ is 26.8 × 10⁻¹⁶ Ω m² in the ab plane and 68.5 along c, with a harmonic mean of 33.6.", "The remaining notes are on the crystal's structure and ground state.", "The ground state's Fermi level lies about 0.6 eV below a gap of about 0.7 eV, with 1 hole between them for every 15 atoms."]}, "run_times": {"this_property": ["r²SCAN single point with band energies, 7 runs (15 atoms, 196 k-points): from 16 s (bands at 40 k-points) to 57 s (bands at 515 k-points) on 16 vCPUs (AMD EPYC), summing to 4.2 min.", "BoltzTraP2, band interpolation and Boltzmann transport, 4 runs (15 atoms, 6 bands): from 2 s (40 irreducible k-points) to 3 s (515 irreducible k-points) on 4 vCPUs (Intel Xeon), summing to 10 s.", "Together these used 67 vCPU-minutes."]}}